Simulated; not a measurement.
{"material": "I4mm BaSrTi₂O₆(100) [perovskite (110)] on R-3c LaAlO₃(10-14)", "family": "junctions of semiconductors and insulators", "design": {"substrate": "LaAlO3", "film": "BaSrTi2O6", "fit": 1}, "method": "One abrupt interface between two stoichiometric slabs in vacuum, at 0 K, with the film strained to the substrate. Indices are on the axes of each space group's standard setting. Each crystal was relaxed beforehand in r²SCAN+rVV10 in VASP. The learned potential PET-MAD ranked its faces and endings, and with D3 chose the arrangement, and but for magnetic metals and some other magnets set the film's thinning and inner displacements and each slab's far face, which DFT holds as they are. r²SCAN+rVV10 in our DFT code (PAW, 480 eV, dipole correction) relaxed up to 6 Å on each side of the interface, and the same atoms of each slab alone, for up to three pairs of endings. The values are those of the pair with the highest work of separation less the cost of its two cuts, which is the potential's less what the bare slabs gain in DFT. Band edges are those of the unstrained bulk crystals in HSE06, plus any spin–orbit shift from r²SCAN in VASP, lined up by the atoms' potentials in each slab's middle, and followed to the interface along any field there.", "check_against_measurements": {"summary": "The valence offsets were compared with published measurements on 103 pairs, whatever face was measured, and the conduction offsets on 40, many of them derived from measured gaps. They were 0.91 and 0.93 eV off (root mean square). Half of the valence offsets were within 0.38 eV, but 19 missed by over 1 eV, and the worst by 3.9 eV. Sorted afterwards, those with a face that is said to be made neutral by a partly filled plane, or with a warning of a field, did no better than predicting no change, and those with a gap of over 6 eV were about 1.2 eV off. The work and the dipole are unchecked. About a fifth of the library was added after this comparison: most of its magnets, ordered alloys and semimetals, every crystal of over 24 atoms, and those with Pr, Nd or a noble gas.", "properties": {"valence offset": {"bar": "missed, with a mean error in a change of 0.92 eV, against a bar of 0.35 and 1.76 for predicting no change", "least_change_taken_as_resolved": "0.95 eV"}, "conduction offset": {"bar": "missed, with a mean error in a change of 0.70 eV, against a bar of 0.35 and 1.42 for predicting no change", "least_change_taken_as_resolved": "0.95 eV"}}}, "known_limit": "Our DFT code often warns that a k-mesh, which is shifted off Γ, lacks the crystal's symmetry. For 107 bulk crystals with that warning, the HSE06 gaps were within 0.1 eV of VASP's. Its effect on the slabs is untested.", "warnings": ["BaSrTi₂O₆ is a small ordered cell, which stands for a crystal whose mixed atoms are usually disordered. Its gap and band edges may differ from a random one's by a few tenths of an eV.", "Nothing tests how far the two crystals would react in time, or whether this interface could be grown. Other faces, endings or oxygen contents can give very different values."], "caution": "Some of these results are doubtful; see the notes after them.", "substrate": {"formula": "LaAlO3", "space_group": "R-3c", "lattice_lengths_A": [5.35, 5.35, 13.066], "face": "(10-14)", "cells_in_the_ending": 1, "outer_planes_before_relaxing": "O₂, La₂Al₂O₂ at 1.4 Å, O₄ at 2.7 Å (the cut goes through a plane of O₄, and leaves it partly filled, with O₂)", "on_the_relaxed_bare_face": "each element's outermost atom lies at a depth of 0.0 Å for O, 1.0 Å for La and 1.1 Å for Al", "hse06_gap_eV": 5.24, "r2scan_rvv10_gap_without_spin_orbit_coupling_eV": 4.34, "spin_orbit_coupling_included": true, "bare_ionisation_energy_eV": 7.66, "bare_electron_affinity_eV": 2.41}, "film": {"formula": "BaSrTi2O6", "space_group": "I4mm", "lattice_lengths_A": [5.577, 5.577, 7.928], "face": "(100)", "cells_in_the_ending": 1, "outer_planes_before_relaxing": "O₂, BaSrTi₂O₂ at 1.4 Å, O₄ at 2.8 Å (the cut goes through a plane of O₄, and leaves it partly filled, with O₂)", "on_the_relaxed_bare_face": "each element's outermost atom lies at a depth of 0.0 Å for O, 0.8 Å for Ba, 1.2 Å for Ti and 1.3 Å for Sr", "note": "The lattice lengths are the unstrained crystal's, and the bare levels the strained film's.", "hse06_gap_eV": 3.31, "r2scan_rvv10_gap_without_spin_orbit_coupling_eV": 2.23, "spin_orbit_coupling_included": true, "bare_ionisation_energy_eV": 7.22, "bare_electron_affinity_eV": 3.92}, "fit": "1 cell of BaSrTi₂O₆(100) on 1 of LaAlO₃(10-14), with [010] along [1-210], in 40.4 Å² and 140 atoms; the film is strained by −4.1% and −4.7% in the plane and +2.8% along its normal", "values": {"valence_offset_eV": 0.05, "conduction_offset_eV": -1.89, "work_of_separation_J_per_m2": 3.48, "shortest_distance_across_A": 1.9, "interface_dipole_eV": -0.39, "alignment": "between types I and II, as the two valence edges are nearly level"}, "standard_errors": {"work_of_separation_J_per_m2": 0.06, "interface_dipole_eV": 0.05}, "definitions": {"valence_offset_eV": "The film's valence edge less the substrate's.", "conduction_offset_eV": "The film's conduction edge less the substrate's.", "work_of_separation_J_per_m2": "The energy to part the interface into two relaxed slabs, with the film still strained.", "shortest_distance_across_A": "The shortest distance between an atom of the substrate and one of the film.", "interface_dipole_eV": "How far joining raises the film's levels against the substrate's, from where a common vacuum level puts them.", "standard_errors": "Rough allowances for tied endings, a field in a slab, charge in r²SCAN's bands or a semimetal's gap on the k-mesh. They aren't statistical, and leave out the method's own error."}, "search": ["the learned potential PET-MAD, with D3's dispersion, relaxed 32 placings of 3 pairs of endings, and has a work of separation of 3.65 J/m² for this one", "LaAlO₃ ends, before relaxing and in one cell of its face, in O₂, La₂Al₂O₂ at 1.4 Å, O₄ at 2.7 Å (the cut goes through a plane of O₄, and leaves it partly filled, with O₂)", "BaSrTi₂O₆ ends, before relaxing and in one cell of its face, in O₂, BaSrTi₂O₂ at 1.4 Å, O₄ at 2.8 Å (the cut goes through a plane of O₄, and leaves it partly filled, with O₂)", "BaSrTi₂O₆'s indices are on its ordered cell's axes, and its (100) is the (110) face of its parent perovskite"], "other_endings": ["in the same DFT with LaAlO₃ ending in O₂, La₂Al₂O₂ at 1.3 Å, O₄ at 2.6 Å (the cut goes through a plane of O₄, and leaves it partly filled, with O₂), which ranks 0.02 J/m² behind: valence offset +0.04 eV, conduction offset −1.90 eV, dipole −0.28 eV and work of separation 3.35 J/m², with a bare ionisation energy of 7.55 eV for LaAlO₃ and O–Al nearest across (its joined cell's furthest atom, of O, moved 0.15 Å)", "in the same DFT with LaAlO₃ ending in another arrangement of the same planes, which ranks 0.05 J/m² behind: valence offset +0.06 eV, conduction offset −1.88 eV, dipole −0.37 eV and work of separation 3.48 J/m², with a bare ionisation energy of 7.65 eV for LaAlO₃ and O–Al nearest across (its joined cell's furthest atom, of O, moved 2.64 Å; less sure, for a rearranged joined cell and a rearranged bare slab)", "another pair of endings ties with the first, in this ranking or in the potential's alone, so its values could have come first"], "bonding": "shortest distance across 1.90 Å (O–Al, the film's atom first); contacts within 1.17 times their covalent radii and 0.7 Å of both atoms' shortest: O–Al 4.9 per nm² at 1.90 Å, Ti–O 4.9 per nm² at 1.93–1.94 Å, O–La 7.4 per nm² at 2.58–2.81 Å, Sr–O 4.9 per nm² at 2.60–2.87 Å, Ba–O 2.5 per nm² at 2.76 Å", "structure": {"cell_A": [[5.35, 0.0, 0.0], [0.0, 7.558, 0.0], [0.0, 0.0, 51.2]], "symbols": "O O La La Al Al O O O O O O La La Al Al O O O O O O La La Al Al O O O O O O La La Al Al O O O O O O La La Al Al O O O O O O La La Al Al O O O O O O La La Al Al O O O O O O Ba Sr Ti Ti O O O O O O Ba Sr Ti Ti O O O O O O Ba Sr Ti Ti O O O O O O Ba Sr Ti Ti O O O O O O Ba Sr Ti Ti O O O O O O Ba Sr Ti Ti O O O O O O Ba Sr Ti Ti O O O O", "substrate_atoms": 70, "positions_from_the_learned_potential_A": [[1.69, 7.52, 6.54], [3.65, 3.75, 6.55], [2.66, 1.89, 7.51], [2.68, 5.66, 7.51], [0.22, 7.54, 7.63], [5.13, 3.76, 7.63], [0.06, 1.88, 7.51], [5.3, 5.66, 7.51], [4.14, 3.7, 9.12], [1.21, 7.48, 9.12], [3.93, 0.03, 8.69], [1.42, 3.81, 8.69], [5.35, 5.64, 10.26], [0.0, 1.86, 10.26], [2.69, 3.75, 10.24], [2.66, 7.53, 10.24], [2.78, 5.65, 10.23], [2.57, 1.86, 10.24], [1.39, 7.44, 11.64], [3.96, 3.66, 11.64], [1.3, 3.84, 11.53], [4.06, 0.06, 11.53], [2.67, 1.86, 12.92], [2.67, 5.64, 12.92], [5.35, 7.53, 12.92], [5.35, 3.75, 12.92], [0.15, 1.86, 12.92], [5.2, 5.64, 12.92], [3.94, 3.65, 14.18], [1.41, 7.43, 14.18], [4.09, 0.08, 14.33], [1.26, 3.86, 14.33], [5.35, 5.65, 15.59], [5.35, 1.87, 15.59], [2.67, 3.76, 15.59], [2.67, 7.54, 15.59], [2.83, 5.65, 15.59], [2.52, 1.87, 15.59], [1.26, 7.43, 16.85], [4.09, 3.65, 16.85], [1.41, 3.87, 17.0], [3.94, 0.09, 17.0], [2.67, 1.88, 18.26], [2.67, 5.65, 18.26], [5.35, 7.54, 18.26], [5.35, 3.76, 18.26], [0.15, 1.88, 18.26], [5.2, 5.65, 18.26], [3.95, 3.66, 19.52], [1.4, 7.46, 19.52], [4.07, 0.09, 19.64], [1.28, 3.85, 19.63], [5.35, 5.66, 20.94], [5.35, 1.89, 20.93], [2.67, 3.77, 20.91], [2.68, 7.54, 20.91], [2.79, 5.66, 20.88], [2.56, 1.88, 20.93], [1.31, 7.45, 22.2], [4.05, 3.73, 22.2], [1.39, 3.87, 22.28], [3.96, 0.03, 22.28], [2.67, 1.89, 23.57], [2.68, 5.66, 23.55], [0.0, 0.01, 23.57], [0.01, 3.76, 23.57], [0.09, 1.88, 23.46], [5.27, 5.66, 23.56], [4.04, 0.11, 24.93], [1.34, 3.72, 24.92], [1.17, 3.58, 44.66], [4.2, 0.19, 44.66], [0.01, 5.67, 43.85], [0.01, 1.88, 43.37], [2.93, 7.55, 43.45], [2.44, 3.78, 43.45], [2.68, 5.66, 43.79], [2.69, 1.89, 43.39], [3.94, 7.42, 41.96], [1.24, 7.48, 42.18], [1.43, 3.91, 41.96], [4.13, 3.85, 42.18], [2.68, 1.88, 40.61], [2.68, 5.66, 40.56], [5.3, 3.8, 40.66], [0.06, 7.52, 40.66], [0.01, 1.88, 40.72], [0.01, 5.66, 40.55], [1.35, 3.77, 39.21], [4.02, 3.78, 39.21], [4.02, 7.55, 39.21], [1.35, 7.55, 39.21], [0.01, 5.65, 37.77], [0.01, 1.87, 37.77], [2.69, 7.54, 37.78], [2.69, 3.76, 37.78], [2.68, 5.67, 37.77], [2.69, 1.89, 37.78], [4.02, 7.55, 36.34], [1.35, 7.56, 36.34], [1.35, 3.77, 36.34], [4.02, 3.78, 36.34], [2.69, 1.87, 34.91], [2.69, 5.65, 34.91], [0.01, 3.76, 34.91], [0.01, 7.54, 34.91], [0.01, 1.89, 34.91], [0.01, 5.67, 34.91], [1.35, 3.77, 33.48], [4.02, 3.78, 33.48], [4.02, 7.55, 33.48], [1.35, 7.55, 33.47], [0.01, 5.65, 32.04], [0.01, 1.87, 32.04], [2.69, 7.54, 32.04], [2.69, 3.76, 32.04], [2.68, 5.67, 32.04], [2.69, 1.89, 32.04], [4.03, 0.01, 30.61], [1.35, 0.0, 30.61], [1.34, 3.76, 30.61], [4.02, 3.76, 30.6], [2.69, 1.88, 29.18], [2.69, 5.66, 29.22], [0.01, 3.78, 29.19], [0.01, 7.54, 29.18], [0.02, 1.88, 29.11], [5.35, 5.66, 29.21], [1.37, 3.84, 27.77], [4.02, 3.8, 27.74], [4.01, 7.51, 27.76], [1.36, 7.49, 27.75], [0.01, 5.66, 26.31], [0.01, 1.89, 26.33], [2.69, 0.0, 26.32], [2.68, 3.76, 26.33], [2.71, 5.66, 26.16], [2.64, 1.88, 26.35], [1.38, 0.03, 24.87], [4.0, 3.66, 24.88]], "relaxed_positions_A": [[1.69, 7.52, 6.54], [3.65, 3.75, 6.55], [2.66, 1.89, 7.51], [2.68, 5.66, 7.51], [0.22, 7.54, 7.63], [5.13, 3.76, 7.63], [0.06, 1.88, 7.51], [5.3, 5.66, 7.51], [4.14, 3.7, 9.12], [1.21, 7.48, 9.12], [3.93, 0.03, 8.69], [1.42, 3.81, 8.69], [5.35, 5.64, 10.26], [0.0, 1.86, 10.26], [2.69, 3.75, 10.24], [2.66, 7.53, 10.24], [2.78, 5.65, 10.23], [2.57, 1.86, 10.24], [1.39, 7.44, 11.64], [3.96, 3.66, 11.64], [1.3, 3.84, 11.53], [4.06, 0.06, 11.53], [2.67, 1.86, 12.92], [2.67, 5.64, 12.92], [5.35, 7.53, 12.92], [5.35, 3.75, 12.92], [0.15, 1.86, 12.92], [5.2, 5.64, 12.92], [3.94, 3.65, 14.18], [1.41, 7.43, 14.18], [4.09, 0.08, 14.33], [1.26, 3.86, 14.33], [5.35, 5.65, 15.59], [5.35, 1.87, 15.59], [2.67, 3.76, 15.59], [2.67, 7.54, 15.59], [2.83, 5.65, 15.59], [2.52, 1.87, 15.59], [1.26, 7.43, 16.85], [4.09, 3.65, 16.85], [1.41, 3.87, 17.0], [3.94, 0.09, 17.0], [2.67, 1.88, 18.26], [2.67, 5.65, 18.26], [5.35, 7.54, 18.26], [5.35, 3.76, 18.26], [0.15, 1.88, 18.26], [5.2, 5.65, 18.26], [3.95, 3.66, 19.53], [1.4, 7.46, 19.53], [4.08, 0.09, 19.65], [1.27, 3.85, 19.65], [5.35, 5.66, 20.94], [5.35, 1.89, 20.93], [2.67, 3.77, 20.92], [2.68, 7.55, 20.92], [2.8, 5.66, 20.9], [2.56, 1.88, 20.95], [1.31, 7.45, 22.22], [4.05, 3.73, 22.22], [1.4, 3.88, 22.31], [3.96, 0.03, 22.32], [2.67, 1.89, 23.58], [2.69, 5.67, 23.57], [0.0, 0.01, 23.6], [0.01, 3.76, 23.6], [0.1, 1.88, 23.49], [5.26, 5.66, 23.59], [4.04, 0.12, 24.97], [1.34, 3.73, 24.96], [1.17, 3.58, 44.69], [4.2, 0.19, 44.69], [0.01, 5.67, 43.89], [0.01, 1.89, 43.41], [2.93, 7.55, 43.48], [2.44, 3.78, 43.49], [2.68, 5.67, 43.82], [2.69, 1.89, 43.42], [3.94, 7.42, 41.99], [1.24, 7.48, 42.22], [1.43, 3.91, 42.0], [4.13, 3.85, 42.22], [2.68, 1.88, 40.65], [2.68, 5.66, 40.6], [5.3, 3.81, 40.7], [0.07, 7.52, 40.7], [0.01, 1.89, 40.76], [0.01, 5.67, 40.59], [1.35, 3.78, 39.25], [4.02, 3.78, 39.25], [4.02, 7.55, 39.25], [1.35, 7.56, 39.24], [0.01, 5.66, 37.81], [0.01, 1.87, 37.81], [2.69, 7.54, 37.81], [2.69, 3.76, 37.81], [2.68, 5.67, 37.81], [2.69, 1.89, 37.81], [4.02, 7.56, 36.38], [1.35, 7.56, 36.38], [1.35, 3.77, 36.38], [4.02, 3.78, 36.38], [2.69, 1.88, 34.95], [2.69, 5.65, 34.95], [0.01, 3.76, 34.95], [0.01, 7.54, 34.95], [0.01, 1.89, 34.94], [0.01, 5.67, 34.95], [1.35, 3.78, 33.51], [4.02, 3.78, 33.51], [4.02, 7.55, 33.51], [1.35, 7.56, 33.51], [0.01, 5.66, 32.08], [0.01, 1.87, 32.08], [2.69, 7.54, 32.08], [2.69, 3.76, 32.08], [2.68, 5.67, 32.08], [2.69, 1.89, 32.08], [4.03, 0.01, 30.66], [1.35, 0.01, 30.65], [1.34, 3.76, 30.66], [4.02, 3.76, 30.65], [2.69, 1.88, 29.22], [2.69, 5.66, 29.25], [0.01, 3.78, 29.21], [0.01, 7.54, 29.21], [0.02, 1.88, 29.16], [5.35, 5.66, 29.25], [1.37, 3.84, 27.81], [4.02, 3.8, 27.78], [4.01, 7.52, 27.8], [1.36, 7.49, 27.79], [0.01, 5.66, 26.35], [0.01, 1.89, 26.36], [2.69, 0.0, 26.35], [2.68, 3.76, 26.35], [2.71, 5.66, 26.21], [2.64, 1.88, 26.39], [1.39, 0.03, 24.9], [4.0, 3.65, 24.92]], "largest_force_eV_per_A": 0.043}, "notes_on_the_results": {"warnings": ["LaAlO₃'s bare levels, and so the dipole, are those of its partly filled plane, and may be far from a real surface's. So may the line-up, where the crystals hardly bond.", "In the slab of BaSrTi₂O₆, the elements' potentials have shifted from the bulk's by amounts that differ by 0.39 eV, and their mean places its edges.", "BaSrTi₂O₆'s bare levels, and so the dipole, are those of its partly filled plane, and may be far from a real surface's. So may the line-up, where the crystals hardly bond."]}, "run_times": ["structure search with the learned potential PET-MAD and D3 (140 atoms): 440 s on 16 vCPUs (Intel Xeon).", "r²SCAN+rVV10 potentials and edges of a bulk crystal in our DFT code, 2 runs (10 atoms): 9 to 10 s each on 16 vCPUs (AMD EPYC, Intel Xeon).", "HSE06 band edges of a bulk crystal in our DFT code, 2 runs (10 atoms): 6 to 11 s each on 16 vCPUs (AMD EPYC).", "r²SCAN+rVV10 relaxation of a slab in our DFT code, 7 runs (70 to 140 atoms): 48 to 527 s each on 16 vCPUs (Intel Xeon).", "r²SCAN+rVV10 single point of a slab in our DFT code, 7 runs (70 to 140 atoms): 37 to 435 s each on 16 vCPUs (AMD EPYC, Intel Xeon)."]}